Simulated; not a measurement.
{"material": "Cmcm Sr₃Sn₂O₇(100) on Amm2 BaTiO₃(100)", "family": "junctions of semiconductors and insulators", "design": {"substrate": "BaTiO3 Amm2", "film": "Sr3Sn2O7", "fit": 1}, "method": "One abrupt interface between two stoichiometric slabs in vacuum, at 0 K, with the film strained to the substrate. Indices are on the axes of each space group's standard setting. Each crystal was relaxed beforehand in r²SCAN+rVV10 in VASP. The learned potential PET-MAD ranked its faces and endings, and with D3 chose the arrangement, and but for magnetic metals and some other magnets set the film's thinning and inner displacements and each slab's far face, which DFT holds as they are. r²SCAN+rVV10 in our DFT code (PAW, 480 eV, dipole correction) relaxed up to 6 Å on each side of the interface, and the same atoms of each slab alone, for up to three pairs of endings. The values are those of the pair with the highest work of separation less the cost of its two cuts, which is the potential's less what the bare slabs gain in DFT. Band edges are those of the unstrained bulk crystals in HSE06, plus any spin–orbit shift from r²SCAN in VASP, lined up by the atoms' potentials in each slab's middle, and followed to the interface along any field there.", "check_against_measurements": {"summary": "The valence offsets were compared with published measurements on 103 pairs, whatever face was measured, and the conduction offsets on 40, many of them derived from measured gaps. They were 0.91 and 0.93 eV off (root mean square). Half of the valence offsets were within 0.38 eV, but 19 missed by over 1 eV, and the worst by 3.9 eV. Sorted afterwards, those with a face that is said to be made neutral by a partly filled plane, or with a warning of a field, did no better than predicting no change, and those with a gap of over 6 eV were about 1.2 eV off. The work and the dipole are unchecked. About a fifth of the library was added after this comparison: most of its magnets, ordered alloys and semimetals, every crystal of over 24 atoms, and those with Pr, Nd or a noble gas.", "properties": {"valence offset": {"bar": "missed, with a mean error in a change of 0.92 eV, against a bar of 0.35 and 1.76 for predicting no change", "least_change_taken_as_resolved": "0.95 eV"}, "conduction offset": {"bar": "missed, with a mean error in a change of 0.70 eV, against a bar of 0.35 and 1.42 for predicting no change", "least_change_taken_as_resolved": "0.95 eV"}}}, "known_limit": "Our DFT code often warns that a k-mesh, which is shifted off Γ, lacks the crystal's symmetry. For 107 bulk crystals with that warning, the HSE06 gaps were within 0.1 eV of VASP's. Its effect on the slabs is untested.", "warnings": ["Nothing tests how far the two crystals would react in time, or whether this interface could be grown. Other faces, endings or oxygen contents can give very different values."], "substrate": {"formula": "BaTiO3", "space_group": "Amm2", "lattice_lengths_A": [3.972, 5.668, 5.683], "face": "(100)", "cells_in_the_ending": 1, "outer_planes_before_relaxing": "TiO₂, BaO at 2.0 Å", "on_the_relaxed_bare_face": "each element's outermost atom lies at a depth of 0.0 Å for O, 0.1 Å for Ti and 1.9 Å for Ba", "hse06_gap_eV": 3.52, "r2scan_rvv10_gap_without_spin_orbit_coupling_eV": 2.44, "spin_orbit_coupling_included": true, "bare_ionisation_energy_eV": 7.51, "bare_electron_affinity_eV": 4.0}, "film": {"formula": "Sr3Sn2O7", "space_group": "Cmcm", "lattice_lengths_A": [20.533, 5.791, 5.709], "face": "(100)", "cells_in_the_ending": 1, "outer_planes_before_relaxing": "Sr₂O₂, Sn₂O₂ at 1.9 Å, O₂ at 2.3 Å", "on_the_relaxed_bare_face": "each element's outermost atom lies at a depth of 0.0 Å for O, 0.2 Å for Sr and 2.0 Å for Sn", "note": "The lattice lengths are the unstrained crystal's, and the bare levels the strained film's.", "hse06_gap_eV": 4.13, "r2scan_rvv10_gap_without_spin_orbit_coupling_eV": 3.16, "spin_orbit_coupling_included": true, "bare_ionisation_energy_eV": 5.23, "bare_electron_affinity_eV": 1.1}, "fit": "1 cell of Sr₃Sn₂O₇(100) on 2 of BaTiO₃(100), with [001] along [010], in 32.2 Å² and 98 atoms; the film is strained by −0.7% and −1.9% in the plane and +1.2% along its normal", "values": {"valence_offset_eV": -0.37, "conduction_offset_eV": 0.25, "work_of_separation_J_per_m2": 2.99, "shortest_distance_across_A": 1.92, "interface_dipole_eV": -2.65, "alignment": "straddling (type I), with the lower conduction edge in BaTiO₃ and the higher valence edge in BaTiO₃"}, "standard_errors": {}, "definitions": {"valence_offset_eV": "The film's valence edge less the substrate's.", "conduction_offset_eV": "The film's conduction edge less the substrate's.", "work_of_separation_J_per_m2": "The energy to part the interface into two relaxed slabs, with the film still strained.", "shortest_distance_across_A": "The shortest distance between an atom of the substrate and one of the film.", "interface_dipole_eV": "How far joining raises the film's levels against the substrate's, from where a common vacuum level puts them."}, "search": ["the learned potential PET-MAD, with D3's dispersion, relaxed 32 placings of 2 pairs of endings, and has a work of separation of 3.06 J/m² for this one", "BaTiO₃ ends, before relaxing and in one cell of its face, in TiO₂, BaO at 2.0 Å", "Sr₃Sn₂O₇ ends, before relaxing and in one cell of its face, in Sr₂O₂, Sn₂O₂ at 1.9 Å, O₂ at 2.3 Å"], "other_endings": [], "bonding": "shortest distance across 1.92 Å (O–Ti, the film's atom first); contacts within 1.17 times their covalent radii and 0.7 Å of both atoms' shortest: O–Ti 6.2 per nm² at 1.92–1.93 Å, Sr–O 24.8 per nm² at 2.63–2.83 Å", "structure": {"cell_A": [[-4.003, 4.013, 0.0], [-4.024, -4.013, 0.0], [0.0, 0.0, 51.84]], "symbols": "Ba O Ti O O Ba O Ti O O Ba O Ti O O Ba O Ti O O Ba O Ti O O Ba O Ti O O Ba O Ti O O Ba O Ti O O Ba O Ti O O Ba O Ti O O O O Sr Sr O O Sn Sn O O Sr Sr O O O O Sn Sn O O Sr Sr O O O O Sr Sr O O Sn Sn O O Sr Sr O O O O Sn Sn O O Sr Sr O O", "substrate_atoms": 50, "positions_from_the_learned_potential_A": [[-4.01, -0.0, 6.84], [-5.97, -1.95, 6.79], [-2.03, 1.97, 8.68], [-1.97, 0.07, 8.7], [-3.94, 2.05, 8.7], [-4.01, 0.0, 10.74], [-5.97, -1.95, 10.73], [-2.04, 1.97, 12.7], [-1.96, 0.08, 12.7], [-3.93, 2.06, 12.7], [-4.01, 0.01, 14.68], [-5.97, -1.95, 14.68], [-2.04, 1.97, 16.67], [-1.96, 0.08, 16.67], [-3.93, 2.06, 16.67], [-4.01, 0.01, 18.65], [-5.97, -1.95, 18.65], [-2.06, 1.95, 20.65], [-1.95, 0.09, 20.63], [-3.91, 2.06, 20.63], [-4.01, 0.04, 22.63], [-5.99, -2.0, 22.62], [-6.07, -1.87, 24.63], [-1.95, -0.02, 24.71], [-3.91, 2.02, 24.7], [-8.02, -0.0, 6.84], [-1.96, -1.95, 6.79], [-6.04, 1.97, 8.68], [-5.98, 0.07, 8.7], [-3.95, -1.97, 8.7], [-8.02, 0.0, 10.74], [-1.96, -1.95, 10.73], [-6.06, 1.97, 12.7], [-5.97, 0.08, 12.7], [-3.94, -1.96, 12.7], [-8.02, 0.01, 14.68], [-5.96, 2.06, 14.68], [-6.06, 1.97, 16.67], [-5.97, 0.08, 16.67], [-3.94, -1.96, 16.67], [-8.02, 0.01, 18.65], [-5.96, 2.06, 18.65], [-2.07, -2.05, 20.65], [-5.97, 0.09, 20.65], [-3.92, -1.95, 20.65], [-4.03, -3.99, 22.63], [-5.93, 2.07, 22.62], [-2.09, -1.9, 24.63], [-5.98, -0.01, 24.55], [-3.93, -1.98, 24.55], [-3.72, 0.14, 45.05], [-4.07, 3.79, 45.05], [-2.12, 2.07, 44.89], [-2.0, -1.82, 44.89], [-5.96, 0.41, 43.2], [-4.35, -1.99, 43.21], [-3.96, 0.01, 43.02], [-7.96, 0.03, 43.02], [-3.58, 2.02, 42.77], [-1.95, -0.35, 42.77], [-5.87, 1.96, 40.96], [-5.9, -2.07, 40.96], [-3.74, -3.73, 40.98], [-4.21, -0.21, 40.98], [-3.92, 2.0, 39.24], [-1.92, -0.01, 39.24], [-7.94, -0.0, 38.94], [-3.93, -0.01, 38.94], [-5.93, -0.01, 38.69], [-3.93, -2.02, 38.68], [-5.9, 2.02, 37.08], [-5.97, -2.04, 37.08], [-4.12, 3.8, 36.89], [-3.72, 0.2, 36.89], [-5.74, -1.81, 34.67], [-6.13, 1.79, 34.67], [-3.95, -0.04, 34.49], [-7.91, 0.02, 34.49], [-3.92, 2.0, 32.87], [-1.92, -0.01, 32.88], [-5.94, -2.02, 32.63], [-5.92, 2.0, 32.63], [-5.93, -0.01, 32.33], [-3.93, -2.02, 32.33], [-7.89, -0.04, 30.59], [-3.9, -0.06, 30.59], [-5.72, 2.28, 30.59], [-2.19, 1.79, 30.59], [-5.61, 0.01, 28.75], [-3.95, -2.34, 28.74], [-5.94, 2.03, 28.57], [-5.97, -2.0, 28.57], [-3.94, 2.38, 28.33], [-2.3, 0.01, 28.32], [-4.06, -3.91, 26.5], [-4.04, 0.09, 26.5], [-6.06, 1.84, 26.51], [-5.78, -1.88, 26.51]], "relaxed_positions_A": [[-4.01, -0.0, 6.84], [-5.97, -1.95, 6.79], [-2.03, 1.97, 8.68], [-1.97, 0.07, 8.7], [-3.94, 2.05, 8.7], [-4.01, 0.0, 10.74], [-5.97, -1.95, 10.73], [-2.04, 1.97, 12.7], [-1.96, 0.08, 12.7], [-3.93, 2.06, 12.7], [-4.01, 0.01, 14.68], [-5.97, -1.95, 14.68], [-2.04, 1.97, 16.67], [-1.96, 0.08, 16.67], [-3.93, 2.06, 16.67], [-4.01, 0.01, 18.65], [-5.97, -1.95, 18.65], [-2.06, 1.96, 20.64], [-1.96, 0.09, 20.63], [-3.92, 2.06, 20.63], [-4.01, 0.04, 22.62], [-5.99, -2.0, 22.63], [-6.07, -1.88, 24.62], [-1.95, -0.03, 24.71], [-3.91, 2.02, 24.71], [-8.02, -0.0, 6.84], [-1.96, -1.95, 6.79], [-6.04, 1.97, 8.68], [-5.98, 0.07, 8.7], [-3.95, -1.97, 8.7], [-8.02, 0.0, 10.74], [-1.96, -1.95, 10.73], [-6.06, 1.97, 12.7], [-5.97, 0.08, 12.7], [-3.94, -1.96, 12.7], [-8.02, 0.01, 14.68], [-5.96, 2.06, 14.68], [-6.06, 1.97, 16.67], [-5.97, 0.08, 16.67], [-3.94, -1.96, 16.67], [-8.02, 0.01, 18.65], [-5.96, 2.06, 18.65], [-2.06, -2.05, 20.64], [-5.97, 0.09, 20.65], [-3.93, -1.95, 20.65], [-4.03, -3.98, 22.62], [-5.93, 2.07, 22.62], [-2.08, -1.91, 24.62], [-5.98, -0.01, 24.56], [-3.93, -1.98, 24.56], [-3.72, 0.14, 45.04], [-4.07, 3.78, 45.04], [-2.12, 2.07, 44.88], [-2.0, -1.83, 44.88], [-5.96, 0.41, 43.19], [-4.35, -2.0, 43.2], [-3.96, 0.01, 43.02], [-7.96, 0.02, 43.02], [-3.58, 2.02, 42.76], [-1.95, -0.36, 42.77], [-5.87, 1.95, 40.96], [-5.9, -2.08, 40.95], [-3.74, -3.74, 40.97], [-4.21, -0.21, 40.98], [-3.92, 1.99, 39.23], [-1.92, -0.01, 39.23], [-7.94, -0.01, 38.94], [-3.93, -0.02, 38.94], [-5.93, -0.01, 38.69], [-3.93, -2.02, 38.68], [-5.9, 2.02, 37.08], [-5.97, -2.05, 37.08], [-4.12, 3.79, 36.89], [-3.72, 0.19, 36.89], [-5.74, -1.82, 34.67], [-6.13, 1.78, 34.67], [-3.95, -0.04, 34.48], [-7.91, 0.01, 34.48], [-3.92, 1.99, 32.87], [-1.92, -0.02, 32.88], [-5.94, -2.03, 32.62], [-5.92, 2.0, 32.62], [-5.93, -0.01, 32.32], [-3.93, -2.02, 32.33], [-7.88, -0.04, 30.57], [-3.9, -0.07, 30.57], [-5.73, 2.27, 30.59], [-2.19, 1.79, 30.59], [-5.62, 0.01, 28.75], [-3.96, -2.33, 28.75], [-5.94, 2.03, 28.56], [-5.97, -2.01, 28.56], [-3.94, 2.39, 28.34], [-2.31, 0.01, 28.34], [-4.05, -3.92, 26.49], [-4.04, 0.09, 26.48], [-6.06, 1.83, 26.52], [-5.78, -1.89, 26.52]], "largest_force_eV_per_A": 0.071}, "run_times": ["structure search with the learned potential PET-MAD and D3 (98 atoms): 409 s on 16 vCPUs (AMD EPYC).", "r²SCAN+rVV10 potentials and edges of a bulk crystal in our DFT code, 2 runs (5 to 24 atoms): 11 to 17 s each on 16 vCPUs (AMD EPYC, Intel Xeon).", "HSE06 band edges of a bulk crystal in our DFT code (5 atoms): 19 s on 16 vCPUs (Intel Xeon).", "HSE06 band edges of a bulk crystal in our DFT code (24 atoms): 8 s on 60 vCPUs (AMD EPYC).", "r²SCAN+rVV10 relaxation of a slab in our DFT code, 3 runs (48 to 98 atoms): 48 to 348 s each on 16 vCPUs (AMD EPYC).", "r²SCAN+rVV10 single point of a slab in our DFT code, 3 runs (48 to 98 atoms): 16 to 84 s each on 16 vCPUs (AMD EPYC, Intel Xeon)."]}